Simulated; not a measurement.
{"property": "local vibrational modes of a defect", "host": "wurtzite GaN", "formula": "GaN", "defect": "a vacancy of Ga paired with an interstitial F", "symbol": "v_Ga–F_i", "charge": "-2", "space_group_of_the_host": "P6_3mc", "series": ["Local modes of an interstitial F paired with another defect, in wurtzite GaN", "Local modes of v_Ga–F_i in wurtzite GaN, by charge", "Local modes of v_Ga–F_i(-2) across hosts"], "method": "Every value is calculated by DFT, and not measured, in the plane-wave PAW program VASP 6.6.1, and is in the meta-GGA r²SCAN unless it's under another method's name. The cell has 72 sites, on the lattice of r²SCAN in our DFT code, with one mean-value k-point, a cutoff of 500 eV and the PAW files F_GW_new, Ga_d_GW and N_GW_new. Its charge has a uniform background, and its forces no correction for that. Each run began with a rough one in PBEsol, from neutral atoms, whose mismatch in charge can set off a BRMIX warning there. The form and spin that it starts from were the lowest at this charge in HSE06, in a search of many sites, shapes and spins in our DFT code, on an earlier build, in which this charge is stable for some Fermi levels. That leaves out states whose carrier spreads into the host's bands. Such a search misses a lower form in about 4% of cases. r²SCAN relaxed that start, and moved the light atom (F#1) by ±0.02 Å along three axes. The other force constants began as the perfect supercell's in r²SCAN, with guessed springs for new bonds. Those that a local mode needs were then calculated, by further moves along it, until at least 95% of it lay along calculated moves. That analysis is by our own code. To compare methods, the screened hybrid HSE06 and the GGAs PBEsol and RPBE were each set to relax the defect in that cell, and to move it there along the highest of those modes, up to three (only the highest of a degenerate set), allowing for a small change in their shape. All keep that one lattice. Each method's own would change its values. There is no dispersion term, spin–orbit coupling, temperature or zero-point expansion of the lattice.", "lab_check": "For modes of heavier atoms, r²SCAN passed a check against 45 measured lines in semiconductors, with none in an oxide. It found no mode for one. Its harmonic values of the rest were 2.0% off on average and 9% at worst, and its changes between defects in one host were 8% off, with the right sign in 269 of the 270 that were over 3%. HSE06 was about 2% off, and PBEsol and RPBE 3 to 4% too low. Over both H and heavier atoms, 45 isotope shifts were 4.6% off. Most of the measured lines were read in abstracts, reviews and tables, and no mode in a gap of the host's bands was among them.", "known_error": "In 95 defects in oxides, nitrides and other crystals with wide gaps, a cell of about twice this size changed local modes by 0.5% on average and 2.6% at most, but for one that relaxed otherwise. A 2×2×2 k-mesh changed those of about 120 defects by 0.2% on average and 3% at most. Harder PAW files at 950 eV changed 115 defects' modes by 0.5% on average and 7% at most. Moving every atom changed three defects' by at most 0.2%. A mode near a band's edge can count as local in one cell and not in another, and one can be missed if it's weakly localised, above all in a gap, or if it lies mostly on a displaced neighbour. Under 1,000 cm⁻¹ HSE06's values, which come from its forces, are now and then rough. ", "definitions": "A local mode here lies outside the perfect crystal's phonon bands (over 1% above their top, or in a gap and 2.5% clear of them), and has at least 30% of its kinetic energy on the light atoms and their neighbours. The defect's other atoms may have modes of their own, which are given apart, and only where they were calculated and lie over 2% above the bands. The point group is that of the atoms within about 3 Å of the defect, to 0.05 Å. Modes that it makes degenerate are given as one, at their mean, since the cell's shape and its k-points can split them, and can lower the point group too. Wavenumbers are harmonic unless they're called anharmonic, and are for each element's commonest isotope. Whether a mode shows in infrared absorption or Raman scattering isn't calculated. A light atom's force constants and own wavenumbers are with every other atom held, along its three principal axes, and aren't lines of a spectrum. Its quartiles are those of the wavenumbers among which its kinetic energy along that axis is shared once all atoms move. Inside the host's bands these are rough, since they rest mostly on the perfect crystal's force constants, and are no sharp lines. A small v is a vacancy.", "structure_in_r²SCAN": {"shape": "One F lies 0.82 Å from a 4-fold site of Ga, with 1 N at 1.46 Å.", "point_group": "Cs", "atoms_Å": {"F#1": "0.000 0.000 0.000", "N#2": "1.167 -0.653 -0.584"}, "largest_force_left_eV/Å": 0.005}, "electrons_in_r²SCAN": {"net_spin_μB": 0, "least_gap_within_one_spin_at_the_k_point_eV": 2.55, "energies_of_other_net_spins_above_it_unrelaxed_eV": {"2 μB": 2.65}}, "top_of_the_host's_phonon_bands_in_r²SCAN": "742 cm⁻¹, from the force constants of a perfect cell of 156 sites. Those lack the long-range field of the longest longitudinal optical waves, which may lie higher, or in a gap. Without that field a gap among the optical bands can also close, and a mode in it then isn't listed.", "local_modes": [{"r²SCAN_wavenumber_cm⁻¹": 871, "degeneracy": 1, "lies": "17% above the host's phonon bands", "motion": "It mainly stretches N#2–F#1.", "shares_of_its_kinetic_energy": {"N#2": 0.55, "F#1": 0.45}, "moves_for_a_longest_of_1": {"F#1": "-0.62 0.35 0.29", "N#2": "0.79 -0.44 -0.43"}, "changes_of_bonds_with_those_moves": {"F#1–N#2": 1.77}, "direction_of_F#1's_move": "68° from the c axis", "isotopes_in_r²SCAN": [{"change": "¹⁵N in place of ¹⁴N at N#2", "wavenumber_cm⁻¹": 856, "shift_cm⁻¹": -15.9}], "by_method_cm⁻¹": {"r²SCAN": 871, "HSE06": 977, "PBEsol": 849, "RPBE": 829}, "methods'_range_as_%_of_their_mean": 16.8}], "light_atoms_in_r²SCAN": [{"atom": "F#1", "neighbours_Å": {"N#2": 1.46}, "principal_axes": [{"axis": "-0.81 0.46 0.37", "force_constant_eV/Å²": 27.4, "own_wavenumber_cm⁻¹": 626, "quartiles_cm⁻¹": [290, 350, 870]}, {"axis": "0.18 -0.41 0.89", "force_constant_eV/Å²": 1.75, "own_wavenumber_cm⁻¹": 158, "quartiles_cm⁻¹": [100, 150, 170]}, {"axis": "0.56 0.79 0.25", "force_constant_eV/Å²": 1.52, "own_wavenumber_cm⁻¹": 148, "quartiles_cm⁻¹": [100, 100, 170]}]}], "bonds_by_method_Å": {"F#1–N#2": {"r²SCAN": 1.46, "HSE06": 1.427, "PBEsol": 1.455, "RPBE": 1.47}}, "host_crystal": {"primitive_cell_Å": ["3.1839 0.0000 0.0000", "-1.5920 2.7574 0.0000", "0.0000 0.0000 5.1846"], "supercell_matrices": {"72 sites": [[-2, 1, 1], [2, -1, 1], [3, 3, 1]]}}, "run_times": ["r²SCAN relaxation, force constants and local modes, in VASP, in the small cell (72 atoms): 2,862 s on 16 vCPUs (AMD EPYC).", "HSE06 relaxation and displacements, in VASP, in the small cell (72 atoms): 1,468 s on 32 vCPUs (AMD EPYC).", "PBEsol relaxation and displacements, in VASP, in the small cell (72 atoms): 307 s on 16 vCPUs (AMD EPYC).", "RPBE relaxation and displacements, in VASP, in the small cell (72 atoms): 330 s on 16 vCPUs (AMD EPYC).", "r²SCAN single point at another spin, in VASP, in the small cell (72 atoms): 231 s on 16 vCPUs (AMD EPYC)."]}